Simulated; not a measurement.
{"formula": "MgGe2O5", "space_group": "P-1", "property": "effective masses", "method": {"name": "r²SCAN without spin–orbit coupling or phonons, as the bare bands' conductivity masses, averaged over each edge's carriers at 300 K", "program": "The DFT code and BoltzTraP2 26.3.1", "known_error": "We have no test on bands as narrow as its holes', whose masses depend strongly on the functional, and whose real carriers often hop as small polarons, while in our tests the electrons' masses of 12 semiconductors were 8% off HSE06's."}, "notes": ["A carrier's mass is the harmonic mean over directions.", "The distance to the next band is the least at one k-point, among the states within 0.1 eV of the edge.", "Coordinates of k are in the reciprocal axes of the conventional cell.", "The remaining notes are on the crystal's structure and ground state.", "The gap in r²SCAN is typically 20 to 30% too narrow, by our tests."], "caution": "The crystal's structure or ground state is in some doubt; see the notes after the results.", "values": {"electron_mass_mₑ": 0.35, "electron_masses_by_direction_mₑ": {"at 8° from b": 0.32, "at 14° from the normal to the ab plane": 0.34, "at 28° from the normal to the bc plane": 0.38}, "electron_density_of_states_mass_mₑ": 0.34, "effective_density_of_conduction_states_at_300_K_per_cm3": 5e+18, "conduction_bottom_at": "Γ", "distance_to_the_next_conduction_band_eV": 2.51, "hole_mass_mₑ": 4.2, "hole_masses_by_direction_mₑ": {"at 25° from the normal to the ab plane": 3.1, "at 19° from the normal to the bc plane": 3.7, "at 28° from b": 8.7}, "hole_density_of_states_mass_mₑ": 6.1, "effective_density_of_valence_states_at_300_K_per_cm3": 3.7e+20, "valence_top_at": "near k = (0.12, 0.23, −0.24)", "distance_to_the_next_valence_band_eV": 0.16}, "structure": {"cell": {"a": 5.081, "b": 5.491, "c": 6.727, "alpha": 105.87, "beta": 97.64, "gamma": 111.55}, "sites": [["Mg", "2i", 0.3628, 0.7321, 0.2604], ["Ge", "1a", 0, 0, 0], ["Ge", "1b", 0, 0, 0.5], ["Ge", "2i", 0.3083, 0.678, 0.7593], ["O", "2i", 0.0087, 0.356, 0.1507], ["O", "2i", 0.1215, 0.9542, 0.2504], ["O", "2i", 0.2847, 0.8559, 0.5776], ["O", "2i", 0.3122, 0.359, 0.6218], ["O", "2i", 0.408, 0.1965, 0.0045]], "relaxed_in": "r²SCAN", "starting_structure": "a guess, made by putting other elements into another crystal's structure, and relaxing or resizing it with learned potentials"}, "ground_state": {"method": "r²SCAN", "program": "dft", "energy_above_hull_meV_per_atom": 33, "magnetic_order": "none"}, "notes_on_the_results": {"notes": ["The remaining notes are on the crystal's structure and ground state.", "Learned potentials relaxed some other structures of this formula and put them higher, and DFT didn't calculate them, so one may still be lower."]}, "run_times": {"this_property": ["r²SCAN single point with band energies, 5 runs (16 atoms, 60 k-points): from 8 s (bands at 204 k-points) to 11 s (bands at 320 k-points) on 16 vCPUs (AMD EPYC), summing to 49 s.", "r²SCAN single point with band energies (16 atoms, 60 k-points, bands at 1 k-point): 6 s on 4 vCPUs (AMD EPYC).", "BoltzTraP2, band interpolation and Boltzmann transport (16 atoms, 4 bands, 621 irreducible k-points): 15 s on 4 vCPUs (AMD EPYC).", "Together these used 14 vCPU-minutes."]}}